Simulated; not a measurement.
{"material": "Cmcm NbB(001) on P6₃/mmc SrCuAs(10-10)", "family": "metals on semiconductors and insulators", "design": {"substrate": "SrCuAs", "film": "NbB", "fit": 1}, "method": "One abrupt interface between two stoichiometric slabs in vacuum, at 0 K, with the film strained to the substrate. Indices are on the axes of each space group's standard setting. Each crystal was relaxed beforehand in r²SCAN+rVV10 in VASP. The learned potential PET-MAD ranked its faces and endings, and with D3 chose the arrangement, and but for magnetic metals and some other magnets set the film's thinning and inner displacements and each slab's far face, which DFT holds as they are. r²SCAN+rVV10 in our DFT code (PAW, 480 eV, dipole correction) relaxed up to 6 Å on each side of the interface, and the same atoms of each slab alone, for up to three pairs of endings. The values are those of the pair with the highest work of separation less the cost of its two cuts, which is the potential's less what the bare slabs gain in DFT. Band edges are those of the unstrained bulk crystals in HSE06, plus any spin–orbit shift from r²SCAN in VASP, lined up by the atoms' potentials in each slab's middle, and followed to the interface along any field there.", "check_against_measurements": {"summary": "The barriers were compared with published measurements on 249 pairs, whatever face was measured and with a pair's two barriers related by its measured gap, and were 0.45 eV off for electrons and 0.53 for holes (root mean square), with the largest misses on wide gaps. Their differences between two substrates under one metal beat predicting none, though for electrons only narrowly without the gaps of over 5 eV, but those between two metals on one substrate didn't: they were 0.44 eV off against 0.38, though 70% of those measured at 0.2 eV or more had the right sign. The works were compared with those of 62 pairs, mostly from liquid drops on ceramics or glass and then raised by 28% (the median by which the solid metals' calculated surface energies exceed their liquids' measured surface tensions), and were 0.76 J/m² too high on average, most of all on nitrides, SiC and diamond, and their differences were worse than predicting none (1.04 against 0.54 J/m²). The dipole is unchecked. Where two metals' barriers were calculated to differ by 0.65 eV or more, the measured difference was typically a third of that, so a ranking of metals is the calculation's, and may not hold in real contacts. The 25 electron barriers that were calculated at 0.6 eV or less, with 1.5 eV or more for holes, were 0.5 eV too low on average. About a fifth of the library was added after this comparison: most of its magnets, ordered alloys and semimetals, every crystal of over 24 atoms, and those with Pr, Nd or a noble gas. Eleven electron barriers with those metals, seven of them Cr's, were then 0.77 eV off, or 0.43 without Cr on BN, which was 2.2 eV too low. Three more were stopped unfinished.", "properties": {"electron barrier": {"bar": "missed, with an error in a change of substrate of 0.63 eV, against a bar of 0.40 and 1.31 for predicting no change", "least_change_taken_as_resolved": "0.65 eV"}, "hole barrier": {"bar": "missed, with an error in a change of substrate of 0.80 eV, against a bar of 0.40 and 1.71 for predicting no change", "least_change_taken_as_resolved": "0.8 eV"}}, "failed": {"a barrier's change between two metals on one substrate": "an error of 0.44 eV, against a bar of 0.40 and 0.38 for predicting no change", "work of separation": "an error in a change of 1.04 J/m², against a bar of 0.45 and 0.54 for predicting no change"}}, "known_limit": "Against measurements of liquid metals on crystals with a gap, this method's works of separation did worse than predicting no change. They are those of ideal, clean faces, and can be many times the measured ones, above all on diamond, SiC and nitrides.", "warnings": ["Nothing tests how far the two crystals would react in time, or whether this interface could be grown. Other faces, endings or oxygen contents can give very different values."], "caution": "Some of these results are doubtful; see the notes after them.", "substrate": {"formula": "SrCuAs", "space_group": "P6_3/mmc", "lattice_lengths_A": [4.242, 4.242, 8.512], "face": "(10-10)", "cells_in_the_ending": 1, "outer_planes_before_relaxing": "Cu, As at 1.2 Å, Sr₂ at 2.4 Å", "on_the_relaxed_bare_face": "each element's outermost atom lies at a depth of 0.0 Å for Cu, 0.8 Å for As and 2.1 Å for Sr", "hse06_gap_eV": 0.52, "r2scan_rvv10_gap_without_spin_orbit_coupling_eV": 0.11, "spin_orbit_coupling_included": true, "bare_ionisation_energy_eV": 3.52, "bare_electron_affinity_eV": 3.0}, "film": {"formula": "NbB", "space_group": "Cmcm", "lattice_lengths_A": [3.292, 8.725, 3.164], "face": "(001)", "cells_in_the_ending": 1, "outer_planes_before_relaxing": "NbB, NbB at 1.6 Å", "on_the_relaxed_bare_face": "each element's outermost atom lies at a depth of 0.0 Å for Nb and 0.1 Å for B", "note": "The lattice lengths are the unstrained crystal's, and the bare levels the strained film's.", "bare_work_function_eV": 3.43}, "fit": "5 cells of NbB(001) on 2 of SrCuAs(10-10), with [010] along [1-210], in 72.2 Å² and 152 atoms; the film is strained by +3.4% and −2.8% in the plane and −0.1% along its normal", "values": {"electron_barrier_eV": 0.54, "hole_barrier_eV": -0.02, "work_of_separation_J_per_m2": 2.12, "shortest_distance_across_A": 2.08, "interface_dipole_eV": -0.11}, "standard_errors": {"electron_barrier_eV": 0.2, "hole_barrier_eV": 0.2, "interface_dipole_eV": 0.2}, "definitions": {"electron_barrier_eV": "The substrate's conduction edge less the Fermi level.", "hole_barrier_eV": "The Fermi level less the substrate's valence edge.", "work_of_separation_J_per_m2": "The energy to part the interface into two relaxed slabs, with the film still strained.", "shortest_distance_across_A": "The shortest distance between an atom of the substrate and one of the film.", "interface_dipole_eV": "How far joining raises the film's levels against the substrate's, from where a common vacuum level puts them.", "standard_errors": "Rough allowances for tied endings, a field in a slab, charge in r²SCAN's bands or a semimetal's gap on the k-mesh. They aren't statistical, and leave out the method's own error."}, "search": ["the learned potential PET-MAD, with D3's dispersion, relaxed 32 placings, and has a work of separation of 2.30 J/m² for this one", "SrCuAs ends, before relaxing and in one cell of its face, in Cu, As at 1.2 Å, Sr₂ at 2.4 Å", "NbB ends, before relaxing and in one cell of its face, in NbB, NbB at 1.6 Å"], "other_endings": [], "bonding": "shortest distance across 2.08 Å (B–Cu, the film's atom first); contacts within 1.17 times their covalent radii and 0.7 Å of both atoms' shortest: B–Cu 5.5 per nm² at 2.08–2.23 Å, Nb–Cu 8.3 per nm² at 2.61–2.69 Å, Nb–As 5.5 per nm² at 2.62–3.23 Å, Nb–Sr 2.8 per nm² at 4.14–4.16 Å", "structure": {"cell_A": [[-8.484, 0.0, 0.0], [-4.242, -8.512, 0.0], [0.0, 0.0, 48.0]], "symbols": "Cu As Sr Sr Cu As Cu As Sr Sr Cu As Cu As Sr Sr Cu As Cu As Sr Sr Cu As Cu As Sr Sr Cu As Cu As Sr Sr As Cu Cu As Sr Sr Cu As Cu As Sr Sr Cu As Cu As Sr Sr Cu As Cu As Sr Sr Cu As Cu As Sr Sr Cu As Cu As Sr Sr As Cu Nb B Nb B Nb B Nb B Nb B Nb B Nb B Nb B Nb B Nb B Nb B Nb B Nb B Nb B Nb B Nb B Nb B Nb B Nb B Nb B Nb B Nb B Nb B Nb B Nb B Nb B Nb B Nb B Nb B Nb B Nb B Nb B Nb B Nb B Nb B Nb B Nb B Nb B Nb B Nb B", "substrate_atoms": 72, "positions_from_the_learned_potential_A": [[-6.36, -2.13, 6.67], [-8.48, -2.13, 7.5], [-6.36, -8.49, 8.77], [-6.36, -4.28, 8.77], [-4.24, -2.13, 9.94], [-4.24, -6.39, 9.9], [-6.36, -6.38, 11.16], [-6.36, -2.13, 11.15], [-4.24, 0.0, 12.38], [-8.48, -4.26, 12.38], [-6.36, -2.13, 13.61], [-6.36, -6.38, 13.61], [-8.48, -6.38, 14.83], [-8.48, -2.13, 14.83], [-2.12, 0.0, 16.06], [-6.36, -4.26, 16.06], [-4.24, -2.13, 17.28], [-4.24, -6.38, 17.28], [-6.36, -6.38, 18.51], [-6.36, -2.13, 18.51], [-4.24, 0.0, 19.73], [-8.48, -4.26, 19.73], [-6.36, -2.13, 20.95], [-6.36, -6.38, 20.95], [-8.48, -6.38, 22.18], [-8.48, -2.13, 22.18], [-2.14, -0.02, 23.4], [-6.34, -4.25, 23.4], [-4.23, -2.13, 24.66], [-4.23, -6.4, 24.6], [-6.35, -6.4, 25.72], [-6.34, -2.13, 25.85], [-4.37, -0.15, 27.39], [-8.45, -4.1, 26.97], [-6.44, -6.64, 28.05], [-8.65, -5.77, 29.24], [-2.12, -2.13, 6.67], [-4.24, -2.13, 7.5], [-10.6, -8.49, 8.77], [-10.6, -4.28, 8.77], [-8.49, -2.13, 9.94], [-8.48, -6.39, 9.9], [-10.6, -6.38, 11.16], [-2.12, -2.13, 11.15], [-8.48, 0.0, 12.38], [-4.24, -4.26, 12.38], [-2.12, -2.13, 13.61], [-10.6, -6.38, 13.61], [-4.24, -6.38, 14.83], [-4.24, -2.13, 14.83], [-6.36, 0.0, 16.06], [-10.6, -4.26, 16.06], [-8.48, -2.13, 17.28], [-8.48, -6.38, 17.28], [-10.6, -6.38, 18.51], [-2.12, -2.13, 18.51], [-8.48, 0.0, 19.73], [-4.24, -4.26, 19.73], [-2.12, -2.13, 20.95], [-10.6, -6.38, 20.95], [-4.24, -6.38, 22.18], [-4.24, -2.13, 22.18], [-6.34, -0.0, 23.39], [-2.14, -4.24, 23.4], [-8.5, -2.13, 24.6], [-8.48, -6.37, 24.61], [-10.59, -6.36, 25.72], [-2.15, -2.13, 25.87], [-8.45, -0.15, 26.95], [-4.36, -4.1, 27.41], [-10.68, -6.13, 28.06], [-4.42, -7.04, 29.25], [-4.5, -0.44, 41.33], [-7.15, -0.44, 41.25], [-6.33, -2.14, 39.83], [-3.86, -2.14, 39.76], [-4.57, -0.44, 38.22], [-7.08, -0.44, 38.19], [-6.35, -2.14, 36.63], [-3.85, -2.14, 36.63], [-4.57, -0.45, 35.04], [-7.07, -0.45, 35.05], [-6.35, -2.14, 33.44], [-3.84, -2.14, 33.46], [-4.57, -0.49, 31.83], [-7.07, -0.44, 31.88], [-6.4, -2.14, 30.28], [-3.77, -2.15, 30.33], [-4.5, -7.25, 41.33], [-7.15, -7.25, 41.25], [-2.09, -0.44, 39.83], [-8.1, -0.44, 39.76], [-4.57, -7.25, 38.22], [-7.08, -7.25, 38.19], [-2.11, -0.44, 36.63], [-8.09, -0.44, 36.63], [-4.57, -7.25, 35.06], [-7.07, -7.25, 35.06], [-2.11, -0.45, 33.45], [-8.09, -0.45, 33.47], [-4.59, -7.26, 31.91], [-7.05, -7.24, 31.93], [-2.13, -0.37, 30.28], [-8.05, -0.39, 30.34], [-8.74, -5.55, 41.33], [-2.91, -5.55, 41.25], [-10.58, -7.25, 39.83], [-8.1, -7.25, 39.76], [-8.81, -5.55, 38.22], [-2.84, -5.55, 38.19], [-10.59, -7.25, 36.63], [-8.09, -7.25, 36.63], [-8.81, -5.54, 35.06], [-2.83, -5.54, 35.06], [-10.59, -7.26, 33.48], [-8.08, -7.26, 33.5], [-8.83, -5.54, 31.91], [-2.81, -5.56, 31.93], [-10.57, -7.26, 30.4], [-8.09, -7.27, 30.53], [-4.5, -3.85, 41.33], [-7.15, -3.84, 41.25], [-6.33, -5.55, 39.83], [-3.86, -5.55, 39.76], [-4.57, -3.84, 38.22], [-7.08, -3.85, 38.19], [-6.35, -5.55, 36.63], [-3.85, -5.54, 36.63], [-4.57, -3.84, 35.04], [-7.07, -3.84, 35.05], [-6.35, -5.54, 33.48], [-3.83, -5.54, 33.5], [-4.57, -3.8, 31.82], [-7.07, -3.84, 31.88], [-6.33, -5.53, 30.4], [-3.85, -5.53, 30.53], [-8.74, -2.14, 41.33], [-2.91, -2.14, 41.25], [-2.09, -3.85, 39.83], [-8.1, -3.84, 39.76], [-8.81, -2.14, 38.22], [-2.84, -2.14, 38.19], [-2.11, -3.84, 36.63], [-8.09, -3.84, 36.63], [-8.81, -2.14, 35.04], [-2.83, -2.14, 35.04], [-2.11, -3.84, 33.45], [-8.09, -3.83, 33.47], [-8.82, -2.14, 31.77], [-2.79, -2.15, 31.82], [-2.13, -3.92, 30.28], [-8.05, -3.9, 30.34]], "relaxed_positions_A": [[-6.36, -2.13, 6.67], [-8.48, -2.13, 7.5], [-6.36, -8.49, 8.77], [-6.36, -4.28, 8.77], [-4.24, -2.13, 9.94], [-4.24, -6.39, 9.9], [-6.36, -6.38, 11.16], [-6.36, -2.13, 11.15], [-4.24, 0.0, 12.38], [-8.48, -4.26, 12.38], [-6.36, -2.13, 13.61], [-6.36, -6.38, 13.61], [-8.48, -6.38, 14.83], [-8.48, -2.13, 14.83], [-2.12, 0.0, 16.06], [-6.36, -4.26, 16.06], [-4.24, -2.13, 17.28], [-4.24, -6.38, 17.28], [-6.36, -6.38, 18.51], [-6.36, -2.13, 18.51], [-4.24, 0.0, 19.73], [-8.48, -4.26, 19.73], [-6.36, -2.13, 20.95], [-6.36, -6.38, 20.95], [-8.48, -6.38, 22.18], [-8.48, -2.13, 22.18], [-2.14, -0.01, 23.4], [-6.35, -4.25, 23.4], [-4.24, -2.12, 24.66], [-4.24, -6.4, 24.6], [-6.36, -6.39, 25.71], [-6.35, -2.13, 25.86], [-4.36, -0.11, 27.35], [-8.47, -4.11, 26.98], [-6.44, -6.61, 28.04], [-8.67, -5.74, 29.28], [-2.12, -2.13, 6.67], [-4.24, -2.13, 7.5], [-10.6, -8.49, 8.77], [-10.6, -4.28, 8.77], [-8.49, -2.13, 9.94], [-8.48, -6.39, 9.9], [-10.6, -6.38, 11.16], [-2.12, -2.13, 11.15], [-8.48, 0.0, 12.38], [-4.24, -4.26, 12.38], [-2.12, -2.13, 13.61], [-10.6, -6.38, 13.61], [-4.24, -6.38, 14.83], [-4.24, -2.13, 14.83], [-6.36, 0.0, 16.06], [-10.6, -4.26, 16.06], [-8.48, -2.13, 17.28], [-8.48, -6.38, 17.28], [-10.6, -6.38, 18.51], [-2.12, -2.13, 18.51], [-8.48, 0.0, 19.73], [-4.24, -4.26, 19.73], [-2.12, -2.13, 20.95], [-10.6, -6.38, 20.95], [-4.24, -6.38, 22.18], [-4.24, -2.13, 22.18], [-6.35, -0.0, 23.4], [-2.14, -4.24, 23.4], [-8.5, -2.13, 24.59], [-8.49, -6.36, 24.6], [-10.6, -6.37, 25.72], [-2.15, -2.12, 25.85], [-8.46, -0.14, 26.96], [-4.36, -4.12, 27.35], [-10.7, -6.13, 28.06], [-4.43, -7.07, 29.28], [-4.48, -0.45, 41.35], [-7.13, -0.44, 41.27], [-6.32, -2.15, 39.85], [-3.85, -2.15, 39.78], [-4.55, -0.44, 38.23], [-7.06, -0.45, 38.21], [-6.33, -2.15, 36.64], [-3.83, -2.14, 36.64], [-4.57, -0.45, 35.07], [-7.07, -0.45, 35.08], [-6.36, -2.15, 33.47], [-3.84, -2.15, 33.5], [-4.57, -0.48, 31.87], [-7.05, -0.45, 31.9], [-6.41, -2.14, 30.35], [-3.78, -2.15, 30.36], [-4.48, -7.26, 41.35], [-7.13, -7.25, 41.27], [-2.08, -0.45, 39.85], [-8.09, -0.45, 39.78], [-4.55, -7.25, 38.23], [-7.06, -7.26, 38.21], [-2.09, -0.45, 36.64], [-8.07, -0.44, 36.64], [-4.56, -7.25, 35.08], [-7.06, -7.26, 35.08], [-2.11, -0.46, 33.48], [-8.08, -0.46, 33.5], [-4.57, -7.26, 31.95], [-7.04, -7.25, 31.95], [-2.13, -0.38, 30.34], [-8.05, -0.4, 30.37], [-8.73, -5.55, 41.35], [-2.89, -5.55, 41.27], [-10.56, -7.26, 39.85], [-8.09, -7.26, 39.78], [-8.79, -5.55, 38.23], [-2.82, -5.55, 38.21], [-10.58, -7.26, 36.64], [-8.07, -7.25, 36.64], [-8.8, -5.55, 35.08], [-2.82, -5.55, 35.08], [-10.59, -7.26, 33.51], [-8.07, -7.26, 33.53], [-8.81, -5.54, 31.95], [-2.8, -5.56, 31.96], [-10.57, -7.25, 30.44], [-8.08, -7.28, 30.55], [-4.48, -3.85, 41.35], [-7.13, -3.85, 41.27], [-6.32, -5.55, 39.85], [-3.85, -5.55, 39.78], [-4.55, -3.85, 38.23], [-7.06, -3.85, 38.21], [-6.33, -5.55, 36.64], [-3.83, -5.55, 36.64], [-4.57, -3.84, 35.07], [-7.07, -3.84, 35.08], [-6.35, -5.54, 33.51], [-3.83, -5.54, 33.53], [-4.57, -3.81, 31.87], [-7.06, -3.84, 31.9], [-6.33, -5.55, 30.43], [-3.84, -5.53, 30.55], [-8.73, -2.15, 41.35], [-2.89, -2.15, 41.27], [-2.08, -3.85, 39.85], [-8.09, -3.85, 39.78], [-8.79, -2.15, 38.23], [-2.82, -2.15, 38.21], [-2.09, -3.85, 36.64], [-8.07, -3.85, 36.64], [-8.81, -2.14, 35.07], [-2.82, -2.15, 35.07], [-2.12, -3.84, 33.48], [-8.09, -3.84, 33.5], [-8.82, -2.14, 31.83], [-2.78, -2.15, 31.86], [-2.13, -3.92, 30.34], [-8.06, -3.89, 30.38]], "largest_force_eV_per_A": 0.032}, "notes_on_the_results": {"warnings": ["The Fermi level has reached r²SCAN's own valence band, whose carriers hold it back, so the barriers are less sure. The edges are read just behind the relaxed atoms.", "A negative barrier's size isn't reliable, since the edges were corrected after the charge had settled, and the k-mesh misses the band's extremum. It means that there is little or no barrier, and that the other is about the gap."]}, "run_times": ["structure search with the learned potential PET-MAD and D3 (152 atoms): 231 s on 16 vCPUs (AMD EPYC).", "r²SCAN+rVV10 potentials and edges of a bulk crystal in our DFT code (6 atoms): 8 s on 16 vCPUs (AMD EPYC).", "HSE06 band edges of a bulk crystal in our DFT code (6 atoms): 10 s on 16 vCPUs (AMD EPYC).", "r²SCAN+rVV10 relaxation of a slab in our DFT code, 3 runs (72 to 152 atoms): 65 to 409 s each on 16 vCPUs (AMD EPYC).", "r²SCAN+rVV10 single point of a slab in our DFT code, 3 runs (72 to 152 atoms): 54 to 430 s each on 16 vCPUs (AMD EPYC)."]}